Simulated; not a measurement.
{"formula": "Sb2O2Se", "space_group": "I4/mmm", "property": "Bader charges", "method": {"name": "r²SCAN, with Bader's analysis of the density", "program": "our DFT code", "known_error": "In our tests on over 100 crystals, our DFT code's and VASP's mean charges of an element differed by 0.01 e in the median, and by about 0.3 e at most, in perchlorates, where our DFT code's match a calculation with all the electrons."}, "notes": ["A Bader charge is not an oxidation state: in a salt it's usually smaller, and in an alloy it also counts how the atoms share the space.", "Our own script averages the atoms' charges, and gives any maximum of the density on a bond between two like atoms of a non-metal or metalloid to those atoms.", "The values leave out spin–orbit coupling."], "caution": "The crystal's structure or ground state is in some doubt; see the notes after the results.", "structure": {"cell": {"a": 3.783, "c": 11.847}, "sites": [["Sb", "4e", 0, 0, 0.3529], ["O", "4d", 0, 0.5, 0.25], ["Se", "2a", 0, 0, 0]], "relaxed_in": "r²SCAN", "starting_structure": "a guess, made by putting other elements into another crystal's structure, and relaxing or resizing it with learned potentials"}, "values": {"mean_charges_e": {"Sb": 1.75, "O": -1.28, "Se": -0.93}, "mean_basin_volumes_Å3": {"Sb": 16.9, "O": 11.8, "Se": 27.4}}, "ground_state": {"method": "r²SCAN", "program": "our DFT code", "energy_above_hull_meV_per_atom": 160, "magnetic_order": "none"}, "notes_on_the_results": {"notes": ["The remaining notes are on the crystal's structure and ground state.", "In r²SCAN, a gap as narrow as this crystal's is often half the real one, or less."]}, "run_times": {"this_property": ["Our DFT code, r²SCAN single point with Bader charges (5 atoms, 512 k-points): 9 s on 4 vCPUs (AMD EPYC)."]}}